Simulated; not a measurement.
{"material": "amorphous Ge₂₁Sb₁₄Se₄₈.₁Te₁₆.₉", "family": "chalcogenide glasses", "design": {"Ge": 21, "As": 0, "Sb": 14, "Si": 0, "Ga": 0, "chalcogens": {"Se": 74, "Te": 26}}, "nominal_atomic_percent": {"Ge": 21, "Sb": 14, "Se": 48.1, "Te": 16.9}, "method": "One small cell of this glass, which a learned potential quenched from the melt. r²SCAN-D3 in the DFT code relaxed the atoms without spin, in a cell whose volume the potential had set, and HSE06 was run on the result. A gap lies between a cell's highest filled and lowest empty levels at Γ. The gap without tail states leaves about four orbitals per hundred atoms out of each band. The formation energy is from the elements' crystals, with no correction. The quench is many orders of magnitude faster than any real melt's, and the glass has no hydrogen or pores, so a deposited film may be denser or lighter. This composition may crystallise or unmix when it is really melted. In tests r²SCAN-D3 lowered the potential's resting cells by 20 to 75 meV/atom, so the potential's structures are approximate.", "check_against_measurements": "None of these values has been checked against measurements.", "atoms_in_the_cell": {"Ge": 17, "Sb": 12, "Se": 40, "Te": 14}, "shows_crystalline_order": false, "formation_energy_ev_per_atom": -0.137, "relaxation": {"converged": true, "steps": 24, "energy_change_ev": -2.616, "largest_force_left_ev_per_angstrom": 0.042}, "structure_from_the_learned_potential": {"cubic_cell_side_angstrom": 13.91, "positions_angstrom": {"Ge": [[9.391, 1.988, 6.532], [13.295, 11.537, 9.381], [6.119, 12.906, 11.85], [0.82, 5.961, 11.796], [4.02, 4.628, 6.542], [4.025, 5.234, 9.874], [1.055, 8.867, 10.852], [10.832, 8.341, 5.445], [13.865, 11.567, 6.227], [12.774, 2.092, 8.443], [12.493, 6.466, 0.94], [1.998, 1.865, 6.022], [9.803, 3.624, 9.685], [10.374, 8.444, 13.681], [5.617, 13.609, 8.117], [2.664, 12.992, 4.617], [8.101, 9.856, 11.868]], "Sb": [[12.632, 0.831, 0.555], [5.824, 8.415, 0.709], [4.795, 5.273, 2.57], [4.574, 2.674, 13.91], [2.006, 11.932, 0.807], [11.362, 5.075, 4.959], [8.377, 3.038, 12.71], [0.462, 8.043, 4.464], [7.379, 12.729, 4.742], [9.451, 1.323, 2.446], [5.264, 7.901, 6.958], [3.134, 11.729, 9.932]], "Se": [[8.7, 4.006, 7.623], [8.951, 1.597, 10.6], [5.109, 0.593, 10.315], [3.698, 13.037, 2.482], [12.077, 4.197, 9.244], [11.728, 1.424, 6.402], [8.093, 12.009, 10.832], [11.248, 12.681, 9.635], [6.964, 6.244, 1.479], [0.969, 12.901, 8.23], [5.827, 2.915, 2.283], [12.322, 9.629, 4.068], [9.457, 9.786, 6.736], [9.23, 5.149, 11.369], [2.183, 7.74, 12.604], [2.545, 3.855, 4.845], [10.116, 8.733, 11.326], [4.066, 0.524, 6.049], [9.56, 6.781, 4.211], [12.703, 8.749, 0.336], [13.315, 5.856, 3.188], [8.434, 2.66, 4.454], [1.12, 1.796, 0.71], [2.59, 9.325, 9.149], [13.442, 7.183, 10.207], [3.284, 4.963, 0.45], [13.404, 4.822, 13.402], [2.014, 4.139, 10.927], [11.877, 2.23, 2.613], [0.687, 0.445, 4.655], [6.025, 3.912, 12.135], [10.143, 6.255, 0.685], [2.206, 10.815, 5.45], [4.589, 3.285, 8.381], [0.07, 10.9, 11.579], [2.98, 6.472, 7.67], [1.215, 2.521, 8.14], [5.066, 11.323, 8.224], [13.05, 9.799, 7.835], [12.112, 6.818, 6.756]], "Te": [[8.232, 13.606, 7.38], [7.024, 6.935, 8.958], [6.203, 5.639, 5.516], [2.111, 0.255, 12.877], [6.776, 0.247, 0.071], [8.297, 9.991, 0.677], [4.556, 9.145, 3.187], [9.985, 12.77, 3.716], [2.008, 8.712, 2.123], [12.544, 0.702, 10.674], [13.27, 12.354, 1.915], [6.035, 8.413, 11.083], [7.457, 9.868, 5.128], [4.431, 10.973, 12.557]]}}, "structure_relaxed_by_dft": {"cubic_cell_side_angstrom": 13.91, "positions_angstrom": {"Ge": [[9.49, 1.819, 6.617], [13.204, 11.545, 9.485], [6.204, 13.007, 11.933], [0.805, 5.86, 11.763], [4.068, 4.482, 6.693], [3.97, 5.283, 9.994], [1.189, 8.81, 10.691], [10.848, 8.462, 5.533], [13.405, 11.623, 6.305], [12.977, 2.008, 8.427], [12.275, 6.387, 0.885], [1.969, 1.571, 5.88], [10.035, 3.717, 9.591], [10.198, 8.438, 13.575], [5.505, 0.156, 8.169], [2.235, 12.707, 4.309], [8.027, 9.917, 11.728]], "Sb": [[13.033, 1.245, 0.655], [5.052, 7.181, 0.219], [4.762, 5.096, 2.886], [5.069, 2.597, 13.854], [1.788, 11.903, 0.476], [11.107, 5.27, 4.798], [8.78, 3.416, 12.677], [0.475, 8.382, 4.412], [7.536, 12.788, 4.927], [9.606, 1.219, 2.546], [5.111, 7.881, 6.975], [3.266, 11.796, 9.903]], "Se": [[8.847, 3.892, 7.537], [9.243, 1.772, 10.672], [5.06, 0.652, 10.573], [3.478, 12.594, 2.345], [12.29, 4.183, 9.028], [11.791, 1.144, 6.519], [8.121, 12.109, 10.851], [11.424, 12.886, 10.302], [6.793, 6.505, 2.012], [0.768, 12.827, 8.182], [5.908, 2.778, 2.383], [12.219, 9.694, 4.013], [9.668, 9.99, 6.91], [9.552, 5.407, 11.119], [2.27, 7.641, 12.445], [2.773, 3.595, 4.866], [10.116, 8.891, 11.235], [3.713, 13.849, 5.804], [9.364, 7.123, 4.26], [12.512, 8.654, 0.262], [13.111, 5.901, 3.092], [8.428, 2.378, 4.54], [1.52, 1.961, 1.217], [2.673, 9.412, 8.973], [13.536, 7.139, 10.119], [3.482, 5.088, 0.477], [13.465, 4.804, 13.487], [1.975, 4.025, 10.918], [11.873, 2.444, 2.712], [0.429, 0.375, 4.475], [6.398, 4.297, 12.369], [9.918, 6.234, 0.606], [1.762, 10.627, 5.471], [4.733, 3.303, 8.588], [0.24, 10.794, 11.558], [2.937, 6.34, 7.699], [1.366, 2.475, 7.992], [5.249, 11.585, 8.313], [12.66, 9.798, 8.007], [12.07, 6.788, 6.677]], "Te": [[8.326, 13.549, 7.59], [7.021, 7.031, 8.816], [6.211, 5.569, 5.652], [2.138, 0.564, 13.105], [7.11, 0.451, 0.006], [8.196, 9.889, 0.426], [4.062, 8.468, 2.565], [10.132, 12.714, 3.901], [1.414, 8.851, 1.83], [13.004, 0.858, 10.78], [13.174, 12.499, 1.666], [5.968, 8.591, 10.849], [7.535, 10.002, 5.467], [4.591, 11.063, 12.612]]}}, "run_times": ["a learned potential's quench at 0.5 K/ps in LAMMPS, 4 melts to a run, 4 runs (399 to 401 atoms): 5,591 to 5,796 s each on 4 vCPUs (AMD EPYC).", "a learned potential's quench of 6 small cells in LAMMPS (82 atoms): 195 s on 4 vCPUs (AMD EPYC).", "r²SCAN-D3 relaxation, 6 runs (78 to 83 atoms): 170 to 531 s each on 16 vCPUs (AMD EPYC).", "r²SCAN-D3 single point, 6 runs (78 to 83 atoms): 11 to 20 s each on 16 vCPUs (AMD EPYC).", "HSE06 single point, 6 runs (78 to 83 atoms): 43 to 52 s each on 16 vCPUs (AMD EPYC)."]}